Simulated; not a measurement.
{"property": "migration barrier, by several methods", "host": "AlAs", "host_structure": "zinc-blende", "defect": "interstitial N", "charge": 0, "unpaired_electrons": 1, "definition": "The highest point of the lowest path that was found on which the guest can travel without end in at least one direction, counted from the defect's lowest form (a form is a relaxed local minimum), at a fixed charge and spin. As for diffusion in equilibrium, the path needn't pass through that form, though a guest that starts there has to get out of it first. The guest may take a host atom's site while that atom stays beside it (within 3.3 Å for the lowest form, unless the path has a lower one, and about 4.7 Å on the way, or 0.3 Å more in the larger cell). It leaves out the energy to form the defect, and any trapping at others. That path is r²SCAN's, for travel in all three dimensions. A rough first look in r²SCAN tried the charges +3, +1, 0 and −1, and set aside +3, for which it had no lowest form that held its carriers. This one was taken as the lowest of the rest over part of the gap. It needn't be the stable one at a given Fermi level.", "in_every_method": "The structures are r²SCAN's, in fixed supercells on the host's r²SCAN lattice, and the other methods' values are at those. A method shares the doubts of those that it builds on. There is no zero-point, thermal or spin–orbit term, and the two functionals have no added dispersion term. The number of unpaired electrons is held.", "check_against_measurements": "The measured barriers were of guests and vacancies, mostly in silicon, all under 2.1 eV, and none of a halogen. RPA+ and CCSD(T) came no nearer than r²SCAN. The search can miss a lower form or path, which no later method would mend, and a measured barrier can include trapping or be along a harder direction.", "methods": [{"method": "r²SCAN", "program": "dft", "how": "Plane-wave PAW DFT, on the host's r²SCAN lattice, with the supercell fixed and all atoms free. Forms were relaxed from many starts and joined by climbing-image elastic bands, in r²SCAN at 420 eV, in 64 sites with 2×2×2 k-points. The search then went on from its low forms and hops in 216 sites with one mean-value k-point. In all it took 82 relaxations and 48 bands in r²SCAN. r²SCAN's barrier is from single points on the deciding structures, at 520 eV with 2×2×2 k-points. Those runs were made earlier, and aren't among the times below.", "known_error": "It missed 20 measured barriers in covalent semiconductors by 0.11 eV on average (at worst 0.75 too low).", "barrier_eV": 1.71}, {"method": "HSE06", "program": "dft", "how": "r²SCAN's value, plus the change from r²SCAN to HSE06 in self-consistent single points, in 64 sites at 520 eV with 2×2×2 k-points.", "known_error": "It missed 20 measured barriers in covalent semiconductors by 0.14 eV on average (at worst 0.76 too low).", "barrier_eV": 1.81}, {"method": "RPA+ on r²SCAN's orbitals", "program": "dft", "how": "r²SCAN's value, plus the change from r²SCAN to exact exchange with random-phase correlation and a local short-range correction, evaluated once on r²SCAN's orbitals. That is for the whole cell of 64 sites at 500 eV, without the cores' correlation, at the one k-point (½, ½, 0).", "known_error": "It missed 19 measured barriers in covalent semiconductors by 0.11 eV on average (at worst 0.78 too low). Another k-point moved its change by up to 0.24 eV in a test with a small gap, and by 0.03 or less in four others.", "doubts": ["Some of these results are doubtful; see the notes after them."], "barrier_eV": 1.71, "each_run_with_its_scf": ["21.6 minutes on 32 vCPUs, with 24 GiB", "21.7 minutes on 32 vCPUs, with 24 GiB"], "notes_on_the_results": {"doubts": ["The program warned of lost_moment, as given below."]}}, {"method": "RPA+ on HSE06's orbitals", "program": "dft", "how": "HSE06's value, plus the change from HSE06 to exact exchange with random-phase correlation and a local short-range correction, evaluated once on HSE06's orbitals. That is for the whole cell of 64 sites at 500 eV, without the cores' correlation, at the one k-point (½, ½, 0).", "known_error": "It missed 20 measured barriers in covalent semiconductors by 0.11 eV on average (at worst 0.77 too low). Other k-points moved its change by up to 0.05 eV in five hops in Si and Ge.", "doubts": ["Some of these results are doubtful; see the notes after them."], "barrier_eV": 1.72, "each_run_with_its_scf": ["31.0 minutes on 32 vCPUs, with 35 GiB", "33.9 minutes on 32 vCPUs, with 35 GiB"], "notes_on_the_results": {"doubts": ["The program warned of lost_moment, as given below."]}}, {"method": "CCSD(T) embedded in RPA+", "program": "dft", "how": "The value in RPA+ on HSE06's orbitals, plus the change when coupled cluster with singles, doubles and perturbative triples replaces it for 41 electrons on and around 1 N, 3 Al and 2 As, in the same cell and at the same k-point. It keeps about 8 to 11 virtual natural orbitals for each occupied one, with an MP2 correction for more. The rest of the crystal stays in RPA+.", "known_error": "It missed 20 measured barriers in covalent semiconductors by 0.11 eV on average (at worst 0.73 too low). A larger region or more virtual orbitals moved it by up to 0.03 eV in five simple closed-shell hops.", "doubts": ["Some of these results are doubtful; see the notes after them."], "barrier_eV": 1.75, "each_run_with_its_scf_and_rpa": ["84.9 minutes on 60 vCPUs, with 52 GiB", "41.0 minutes on 60 vCPUs, with 52 GiB"], "notes_on_the_results": {"doubts": ["The program warned of lost_moment, as given below."]}}], "warnings_in_those_runs": {"lost_moment": "An atom or the cell lost its initial magnetic moment.", "correlation_precision": "With these settings, the correlated method runs partly below double precision."}, "structures": {"about": "r²SCAN's places in the smaller cell, in Å, of the atoms near the change, at the minimum and then at the saddle, where like atoms are paired by nearness. The saddle needn't lie beside the minimum, so the arrows needn't show a single hop, and an atom's periodic image may be nearer to the guest than the place that is shown. A star marks CCSD(T)'s region.", "unit_cell_ang": [[5.678, 0.0, 0.0], [0.0, 5.678, 0.0], [0.0, 0.0, 5.678]], "supercell_ang": [[0.0, -11.356, 0.0], [-11.356, 0.0, 0.0], [0.0, 0.0, -11.356]], "atoms": ["N* 0.00 0.00 0.00 → 0.70 0.82 -0.09", "Al* 0.54 1.23 1.24 → 0.29 1.19 1.64", "As* -1.82 -0.01 0.00 → -1.41 -0.01 -0.01", "Al* 0.54 -1.24 -1.23 → 0.57 -0.87 -1.14", "As* 1.81 2.88 -0.03 → 1.74 2.73 -0.20", "Al* 3.21 1.46 -1.46 → 3.28 1.41 -1.56", "As 1.81 0.03 -2.88 → 1.85 0.04 -2.99"]}, "run_times": ["r²SCAN single point, in the DFT code, 2 runs (65 atoms): 40 to 43 s each on 16 vCPUs (AMD EPYC).", "HSE06 single point, in the DFT code, 2 runs (65 atoms): 276 to 378 s each on 16 vCPUs (AMD EPYC).", "RPA+ single point on r²SCAN's orbitals, in the DFT code, 2 runs (65 atoms): 1,297 to 1,306 s each on 32 vCPUs (AMD EPYC).", "RPA+ single point on HSE06's orbitals, in the DFT code, 2 runs (65 atoms): 1,861 to 2,038 s each on 32 vCPUs (AMD EPYC).", "CCSD(T) within RPA+ single point on HSE06's orbitals, in the DFT code, with no result, 2 runs (65 atoms): 2,446 to 2,564 s each on 32 vCPUs (AMD EPYC).", "CCSD(T) within RPA+ single point on HSE06's orbitals, in the DFT code, 2 runs (65 atoms): 2,462 to 5,096 s each on 60 vCPUs (AMD EPYC, Intel Xeon)."]}